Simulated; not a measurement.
{"reaction": "Ti(N(CH3)2)4 + SiH(NH2)3 → TiH(N(CH3)2)3 + Si(NH2)3(N(CH3)2)", "site": "SiH(NH2)3 stands for a hydride on nitride. The surface is silicon nitride.", "what": "Exchange. It breaks Ti–N and Si–H, and makes Ti–H and Si–N.", "about": "In area-selective deposition, unwanted growth often starts at a few sites or flaws of the surface that should stay bare. This is one first reaction at such a site, of a precursor, a fragment of one, an inhibitor, a co-reactant or a by-product. The second reactant is a small molecule that stands for one site of a surface, and its other groups only cap the bonds that would go on into the solid. It's free in the gas, so it lacks the solid's stiffness, crowding and neighbouring sites, and a cap that bends round and binds can set a value or a trend. Each molecule is taken as a monomer, though some dimerise, as many of Al's do. The entropies and rates are those of two free molecules, so they don't give a chance of sticking to a surface. The reaction was listed by rule, so the same pair may react faster in another way, and its molecules may never have been made. A complex may be held by a cap, and needn't be the lowest. Formulas show which atoms were joined at the start, and no multiple bonds.", "method": {"program": "PySCF 2.15.1, in Gaussian basis sets with density fitting. Elements beyond Kr have scalar-relativistic core potentials, and lighter ones no relativity.", "search": "The learned potential OrbMol-v2 searched each molecule's shapes, conformers and spins. It sought the path from random guesses with the bonds half made, and by drawing the free molecules together, and followed each saddle down on both sides. Isomers of one complex are taken to interconvert freely.", "structures": "The lowest few forms of each molecule and the lowest path's saddles were relaxed in ωB97X-D3(BJ), in def2-TZVP with def2-SVP on C and H. So were that path's intermediates, and the reactants' complex and the deepest one where the potential binds them by over 34 kJ/mol, in one whole spin. That functional also gave the harmonic vibrations (by finite differences), the dipoles, the Mayer bond orders and the Hirshfeld charges, whose free atoms are spherical, spin-restricted Hartree–Fock ones.", "energies": "Single points on those structures in def2-TZVPD, with no counterpoise correction. ωB97M-V is the main method, and each molecule has the spin that is lowest in it. Open shells are unrestricted, and so is a singlet saddle, pair's complex or molecule with a partly filled d shell, where ωB97X-D3(BJ) finds that lower. Those states were tested for stability only in that functional, from which the others start. The d⁰ molecules of Cr, Ru and Os were tested too, unless a doubt says otherwise, but are taken as open shells only where all four functionals prefer that by 8 kJ/mol or more, since exact exchange favours it. Other singlet molecules are restricted and untested. r²SCAN has no exact exchange, and usually puts barriers too low. Spin–orbit coupling is left out, but for the levels of free O, OH and halogen atoms, which are from separate first-order PBE0 runs in our DFT code.", "thermal_terms": "Ideal gases at 1 bar, of rigid rotors with unscaled harmonic vibrations, each in one conformer. The entropy of modes under about 100 cm⁻¹ is damped by Grimme's formula. All the methods share these terms.", "rates": "Transition-state theory from the free reactants over each saddle, with Eckart's tunnelling. That is in series with their meeting, as hard spheres 5 Å across, and with the products' parting, by detailed balance with such a meeting (or for a single product, with its falling apart at kT/h). They're forward rates, in the limit of high pressure, with any complex in a steady state. An error of 10 kJ/mol changes one eightfold at 300 °C. The shared entropies' error can be tenfold too, and isn't in the spread."}, "known_errors": ["Against measurements on small molecules, ωB97M-V missed three of our five marks. Its reaction enthalpies are off by 7 kJ/mol on average (8%) in 27 cases with no transition metal, which passed, and by 20 (24%) in 14 with one, which missed. Its 16 rates of abstraction are off threefold on average, which passed. Its 12 other rates are off twentyfold, and their changes between like cases by 106%, which missed. The worst are its only two of transition metals: Ti(NMe2)4 with NH3 is ten million times too slow, for no known reason, and Fe(CO)4 with H2, which changes spin, 20,000 times too fast. Its 20 activation energies are off by 7 kJ/mol (42%), which missed. In that order CCSD(T), which lacks that Ti case, is off by 6%, 16%, elevenfold, eightfold and 21%. Four more cases have no calculated rate. Nearly all the rates are of silanes and germanes, and none is of Mo, W, Ru, Rh or Ir, nor of an exchange between centres, a silylation, an addition to an oxo or a transfer of O.", "In 47 random cases with a rate, most of them small, a separate search from other random starts gave one over ten times higher in 1 (2%), by 300,000 times, and over ten times lower in 2.", "DFT refines only the potential's lowest saddle for a stage, unless that fails. ", "No site's model was checked against a measurement on a surface. So a small difference between two sites may be chance."], "molecules": {"Ti(N(CH3)2)4": {"spin": "singlet", "reacting_bonds": ["Ti–N 1.90 Å, order 0.96"], "dipole_D": 0.0, "symmetry_number": 2}, "SiH(NH2)3": {"spin": "singlet", "reacting_bonds": ["Si–H 1.49 Å, order 0.95"], "charges_e": ["Si +0.42"], "dipole_D": 1.11, "symmetry_number": 1}, "TiH(N(CH3)2)3": {"spin": "singlet", "reacting_bonds": ["Ti–H 1.73 Å, order 0.92"], "dipole_D": 1.98, "symmetry_number": 3}, "Si(NH2)3(N(CH3)2)": {"spin": "singlet", "reacting_bonds": ["Si–N 1.72 Å, order 1.11"], "charges_e": ["Si +0.47"], "dipole_D": 0.53, "symmetry_number": 1}}, "reaction_enthalpy_at_298_K_kJ_mol": {"ωB97M-V": 18.6, "PW6B95-D3(BJ)": 25.8, "PBE0-D3(BJ)": 28.6, "r²SCAN-D4": 31.4, "range": "12.8 kJ/mol, 49% of their mean size", "signs": "agree"}, "of_which_zero_point_kJ_mol": 1.6, "reaction_entropy_at_298_K_J_mol_K": -11.7, "ωB97M-V_reaction_free_energy_at_1_bar_kJ_mol": {"100 °C": 22.4, "200 °C": 22.7, "300 °C": 22.7, "400 °C": 22.7}, "paths": [{"whole_spin": "singlet", "tries": 224, "path": "The lowest found. A lower one may exist.", "stages": [{"saddle_between": "the reactants' complex and the products' complex, by descents on the potential, whose saddle is like this one", "imaginary_mode_cm-1": "139i", "enthalpy_over_the_free_reactants_at_298_K_kJ_mol": {"ωB97M-V": 52.1, "PW6B95-D3(BJ)": 46.5, "PBE0-D3(BJ)": 50.2, "r²SCAN-D4": 52.8, "range": "6.3 kJ/mol, 12% of their mean size", "signs": "agree"}, "of_which_zero_point_kJ_mol": 9.7, "entropy_at_298_K_J_mol_K": -208.4, "parting": ["Ti–N 2.01 Å, order 0.71", "Si–H 1.51 Å, order 0.75"], "forming": ["Ti–H 2.09 Å, order 0.17", "Si–N 2.36 Å, order 0.26"], "charge_on_the_first_reactants_atoms_e": 0.05, "structure_Å": "Ti 0.00 0.00 0.00; C 2.94 -0.27 0.23; H 3.59 -0.30 -0.67; H 2.80 0.78 0.52; H 3.48 -0.78 1.04; N 1.66 -0.90 -0.02; C 1.78 -2.29 -0.40; H 0.79 -2.74 -0.55; H 2.36 -2.41 -1.33; H 2.28 -2.88 0.39; C -1.48 1.05 -2.30; H -2.39 0.59 -2.72; H -1.03 1.69 -3.09; H -1.78 1.72 -1.47; N -0.53 0.06 -1.83; C -0.05 -0.76 -2.93; H -0.88 -1.30 -3.43; H 0.67 -1.51 -2.57; H 0.45 -0.15 -3.70; C -0.20 2.70 1.42; H -0.69 2.12 2.21; H -0.93 3.46 1.05; H 0.64 3.25 1.89; N 0.26 1.86 0.34; C 0.97 2.62 -0.68; H 0.33 3.40 -1.13; H 1.32 1.96 -1.49; H 1.86 3.13 -0.25; C -1.94 -2.28 0.25; H -1.11 -3.00 0.36; H -2.81 -2.70 0.79; H -2.22 -2.21 -0.82; N -1.55 -1.00 0.80; C -2.67 -0.06 0.76; H -3.08 0.06 -0.26; H -2.36 0.93 1.12; H -3.50 -0.39 1.42; N 0.19 -0.26 4.36; H 0.19 -0.77 5.23; H 1.04 0.28 4.28; Si -0.47 -0.97 2.90; H 0.13 0.15 2.08; N -2.04 -1.28 3.51; H -2.80 -1.66 2.97; H -2.35 -0.80 4.34; N 0.29 -2.47 2.45; H 1.30 -2.42 2.37; H 0.05 -3.24 3.06"}], "lowest_complexes_found": [{"what": "a partly reacted form", "enthalpy_over_the_free_reactants_at_298_K_kJ_mol": {"ωB97M-V": -10.2, "PW6B95-D3(BJ)": -19.8, "PBE0-D3(BJ)": -8.3, "r²SCAN-D4": -3.0, "range": "16.8 kJ/mol, 163% of their mean size", "signs": "agree"}, "entropy_at_298_K_J_mol_K": -241.4, "parting": ["Ti–N 2.25 Å, order 0.34", "Si–H 1.72 Å, order 0.47"], "forming": ["Ti–H 1.85 Å, order 0.40", "Si–N 1.82 Å, order 0.83"], "other_bonds_between_the_two": ["Ti–N 2.37 Å, order 0.32", "Ti–Si 2.75 Å, order 0.22"], "charge_on_the_first_reactants_atoms_e": -0.02}]}], "rates": {"°C": [100, 200, 300, 400], "log10_rate_constant_cm3_per_molecule_and_s": {"ωB97M-V": [-24.6, -22.8, -21.6, -20.8], "PW6B95-D3(BJ)": [-23.8, -22.2, -21.1, -20.3], "PBE0-D3(BJ)": [-24.3, -22.6, -21.5, -20.6], "r²SCAN-D4": [-24.7, -22.9, -21.7, -20.8], "range": [0.9, 0.7, 0.6, 0.5]}, "ωB97M-V_log10_chance_per_collision": [-15.0, -13.3, -12.2, -11.4], "ωB97M-V_limited_at_300_°C_by": "a saddle", "ωB97M-V_tunnelling_factor_at_the_highest_saddle": [1.0, 1.0, 1.0, 1.0]}, "run_times": ["search over shapes, conformers and spins, with the learned potential OrbMol-v2, 2 runs (29 to 37 atoms): 90 to 112 s each on 16 vCPUs (Intel Xeon).", "ωB97X-D3(BJ) relaxations and vibrations, and single points in four functionals, in PySCF, 2 runs (29 to 37 atoms): 2,161 to 5,897 s each on 16 vCPUs (AMD EPYC, Intel Xeon).", "search over shapes, conformers and spins, with the learned potential OrbMol-v2, 2 runs (11 to 19 atoms): 30 to 67 s each on 4 vCPUs (AMD EPYC).", "ωB97X-D3(BJ) relaxations and vibrations, and single points in four functionals, in PySCF, 2 runs (11 to 19 atoms): 147 to 591 s each on 8 vCPUs (AMD EPYC).", "search for a reaction's path, with the learned potential OrbMol-v2 (48 atoms): 4,731 s on 16 vCPUs (AMD EPYC).", "ωB97X-D3(BJ) saddle search and vibrations, and single points in four functionals, in PySCF (48 atoms): 19,450 s on 32 vCPUs (AMD EPYC).", "ωB97X-D3(BJ) relaxation of a complex, its vibrations, and single points in four functionals, in PySCF (48 atoms): 14,800 s on 32 vCPUs (AMD EPYC).", "search for a reaction's path, with the learned potential OrbMol-v2 (48 atoms): 5,703 s on 32 vCPUs (AMD EPYC)."]}